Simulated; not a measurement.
{"material": "P4₂/mnm TaO₂(100) on I-42d ZnSnSb₂(110)", "family": "metals on semiconductors and insulators", "design": {"substrate": "ZnSnSb2", "film": "TaO2", "fit": 1}, "method": "One abrupt interface between two stoichiometric slabs in vacuum, at 0 K, with the film strained to the substrate. Indices are on the axes of each space group's standard setting. Each crystal was relaxed beforehand in r²SCAN+rVV10 in VASP. The learned potential PET-MAD ranked its faces and endings, and with D3 chose the arrangement, and but for magnetic metals and some other magnets set the film's thinning and inner displacements and each slab's far face, which DFT holds as they are. r²SCAN+rVV10 in our DFT code (PAW, 480 eV, dipole correction) relaxed up to 6 Å on each side of the interface, and the same atoms of each slab alone, for up to three pairs of endings. The values are those of the pair with the highest work of separation less the cost of its two cuts, which is the potential's less what the bare slabs gain in DFT. Band edges are those of the unstrained bulk crystals in HSE06, plus any spin–orbit shift from r²SCAN in VASP, lined up by the atoms' potentials in each slab's middle, and followed to the interface along any field there.", "check_against_measurements": {"summary": "The barriers were compared with published measurements on 249 pairs, whatever face was measured and with a pair's two barriers related by its measured gap, and were 0.45 eV off for electrons and 0.53 for holes (root mean square), with the largest misses on wide gaps. Their differences between two substrates under one metal beat predicting none, though for electrons only narrowly without the gaps of over 5 eV, but those between two metals on one substrate didn't: they were 0.44 eV off against 0.38, though 70% of those measured at 0.2 eV or more had the right sign. The works were compared with those of 62 pairs, mostly from liquid drops on ceramics or glass and then raised by 28% (the median by which the solid metals' calculated surface energies exceed their liquids' measured surface tensions), and were 0.76 J/m² too high on average, most of all on nitrides, SiC and diamond, and their differences were worse than predicting none (1.04 against 0.54 J/m²). The dipole is unchecked. Where two metals' barriers were calculated to differ by 0.65 eV or more, the measured difference was typically a third of that, so a ranking of metals is the calculation's, and may not hold in real contacts. The 25 electron barriers that were calculated at 0.6 eV or less, with 1.5 eV or more for holes, were 0.5 eV too low on average. About a fifth of the library was added after this comparison: most of its magnets, ordered alloys and semimetals, every crystal of over 24 atoms, and those with Pr, Nd or a noble gas. Eleven electron barriers with those metals, seven of them Cr's, were then 0.77 eV off, or 0.43 without Cr on BN, which was 2.2 eV too low. Three more were stopped unfinished.", "properties": {"electron barrier": {"bar": "missed, with an error in a change of substrate of 0.63 eV, against a bar of 0.40 and 1.31 for predicting no change", "least_change_taken_as_resolved": "0.65 eV"}, "hole barrier": {"bar": "missed, with an error in a change of substrate of 0.80 eV, against a bar of 0.40 and 1.71 for predicting no change", "least_change_taken_as_resolved": "0.8 eV"}}, "failed": {"a barrier's change between two metals on one substrate": "an error of 0.44 eV, against a bar of 0.40 and 0.38 for predicting no change", "work of separation": "an error in a change of 1.04 J/m², against a bar of 0.45 and 0.54 for predicting no change"}}, "known_limit": "Against measurements of liquid metals on crystals with a gap, this method's works of separation did worse than predicting no change. They are those of ideal, clean faces, and can be many times the measured ones, above all on diamond, SiC and nitrides. Our DFT code often warns that a k-mesh, which is shifted off Γ, lacks the crystal's symmetry. For 107 bulk crystals with that warning, the HSE06 gaps were within 0.1 eV of VASP's. Its effect on the slabs is untested.", "warnings": ["Nothing tests how far the two crystals would react in time, or whether this interface could be grown. Other faces, endings or oxygen contents can give very different values."], "caution": "Some of these results are doubtful; see the notes after them.", "substrate": {"formula": "ZnSnSb2", "space_group": "I-42d", "lattice_lengths_A": [6.287, 6.287, 12.616], "face": "(110)", "cells_in_the_ending": 1, "outer_planes_before_relaxing": "ZnSnSb₂, ZnSnSb₂ at 2.3 Å", "on_the_relaxed_bare_face": "each element's outermost atom lies at a depth of 0.0 Å for Sb, 0.8 Å for Sn and 0.8 Å for Zn", "hse06_gap_eV": 0.36, "r2scan_rvv10_gap_without_spin_orbit_coupling_eV": 0.23, "spin_orbit_coupling_included": true, "bare_ionisation_energy_eV": 4.6, "bare_electron_affinity_eV": 4.24}, "film": {"formula": "TaO2", "space_group": "P4_2/mnm", "lattice_lengths_A": [4.948, 4.948, 2.853], "face": "(100)", "cells_in_the_ending": 1, "outer_planes_before_relaxing": "O, Ta at 1.1 Å, O at 2.1 Å, O at 2.5 Å", "on_the_relaxed_bare_face": "each element's outermost atom lies at a depth of 0.0 Å for O and 1.2 Å for Ta", "note": "The lattice lengths are the unstrained crystal's, and the bare levels the strained film's.", "bare_work_function_eV": 4.41}, "fit": "8 cells of TaO₂(100) on 2 of ZnSnSb₂(110), with [01-2] along [1-11], in 112.2 Å² and 200 atoms; the film is strained by +2.4% and −3.0% in the plane and +0.6% along its normal", "values": {"electron_barrier_eV": 0.17, "hole_barrier_eV": 0.19, "work_of_separation_J_per_m2": 0.75, "shortest_distance_across_A": 2.19, "interface_dipole_eV": -0.0}, "standard_errors": {"electron_barrier_eV": 0.2, "hole_barrier_eV": 0.2, "interface_dipole_eV": 0.2}, "definitions": {"electron_barrier_eV": "The substrate's conduction edge less the Fermi level.", "hole_barrier_eV": "The Fermi level less the substrate's valence edge.", "work_of_separation_J_per_m2": "The energy to part the interface into two relaxed slabs, with the film still strained.", "shortest_distance_across_A": "The shortest distance between an atom of the substrate and one of the film.", "interface_dipole_eV": "How far joining raises the film's levels against the substrate's, from where a common vacuum level puts them.", "standard_errors": "Rough allowances for tied endings, a field in a slab, charge in r²SCAN's bands or a semimetal's gap on the k-mesh. They aren't statistical, and leave out the method's own error."}, "search": ["the learned potential PET-MAD, with D3's dispersion, relaxed 32 placings, and has a work of separation of 0.66 J/m² for this one", "ZnSnSb₂ ends, before relaxing and in one cell of its face, in ZnSnSb₂, ZnSnSb₂ at 2.3 Å", "TaO₂ ends, before relaxing and in one cell of its face, in O, Ta at 1.1 Å, O at 2.1 Å, O at 2.5 Å"], "other_endings": [], "bonding": "shortest distance across 2.19 Å (O–Zn, the film's atom first); contacts within 1.17 times their covalent radii and 0.7 Å of both atoms' shortest: O–Zn 0.9 per nm² at 2.19 Å, Ta–Sn 2.7 per nm² at 2.84–3.32 Å, Ta–Sb 5.3 per nm² at 2.91–3.50 Å, Ta–Zn 0.9 per nm² at 3.27 Å", "structure": {"cell_A": [[7.717, 0.0, 0.0], [2.527, 14.536, 0.0], [0.0, 0.0, 48.0]], "symbols": "Sb Zn Sn Sb Sb Zn Sn Sb Sb Zn Sn Sb Sb Zn Sn Sb Sb Zn Sn Sb Sb Zn Sn Sb Sb Zn Sn Sb Sb Zn Sn Sb Sb Zn Sn Sb Sb Zn Sn Sb Sb Zn Sn Sb Sb Zn Sn Sb Sb Zn Sn Sb Sb Zn Sn Sb Sb Zn Sn Sb Sb Zn Sn Sb Sb Zn Sn Sb Sb Zn Sn Sb Sb Zn Sn Sb Sb Zn Sn Sb O Ta O O Ta O O Ta O O Ta O O Ta O O Ta O O Ta O O Ta O O Ta O O Ta O O Ta O O Ta O O Ta O O Ta O O Ta O O Ta O O Ta O O Ta O O Ta O O Ta O O Ta O O Ta O O Ta O O Ta O O Ta O O Ta O O Ta O O Ta O O Ta O O Ta O O Ta O O Ta O O Ta O O Ta O O Ta O O Ta O O Ta O O Ta O O Ta O O Ta O", "substrate_atoms": 80, "positions_from_the_learned_potential_A": [[3.66, 2.76, 7.21], [8.55, 7.48, 7.97], [6.1, 3.93, 7.97], [6.26, 6.55, 7.17], [2.65, 6.46, 9.56], [2.61, 14.47, 9.52], [2.55, 3.64, 9.65], [7.66, 2.57, 9.82], [6.33, 6.27, 11.75], [6.42, 3.63, 11.89], [3.86, 0.0, 11.89], [3.92, 2.82, 12.0], [7.78, 2.82, 13.99], [2.56, 3.63, 14.11], [0.0, 0.0, 14.11], [2.48, 6.26, 14.23], [3.78, 2.63, 16.21], [8.98, 7.27, 16.33], [6.42, 3.63, 16.33], [6.48, 6.46, 16.45], [2.62, 6.46, 18.44], [0.0, 0.0, 18.55], [2.56, 3.63, 18.55], [7.64, 2.63, 18.67], [6.34, 6.26, 20.66], [6.42, 3.63, 20.78], [3.86, 0.0, 20.78], [3.92, 2.82, 20.9], [7.79, 2.73, 22.81], [2.46, 3.78, 22.82], [2.54, 14.45, 23.04], [2.48, 6.35, 23.18], [3.68, 2.63, 24.8], [3.75, 0.04, 25.13], [6.27, 3.63, 24.97], [6.58, 6.39, 25.16], [2.55, 6.42, 27.89], [7.51, 0.3, 27.14], [2.39, 3.78, 26.95], [7.47, 2.98, 27.4], [8.79, 10.03, 7.21], [3.43, 0.21, 7.97], [3.5, 11.2, 7.97], [3.66, 13.82, 7.17], [7.77, 13.73, 9.56], [5.21, 7.2, 9.52], [7.67, 10.91, 9.65], [5.06, 9.84, 9.82], [3.74, 13.54, 11.75], [3.82, 10.9, 11.89], [1.26, 7.27, 11.89], [9.04, 10.09, 12.0], [5.18, 10.09, 13.99], [7.68, 10.9, 14.11], [5.12, 7.27, 14.11], [7.61, 13.53, 14.23], [8.9, 9.9, 16.21], [6.39, 14.54, 16.33], [3.82, 10.9, 16.33], [3.88, 13.72, 16.45], [7.74, 13.72, 18.44], [5.12, 7.27, 18.55], [7.68, 10.9, 18.55], [5.05, 9.9, 18.67], [3.75, 13.53, 20.66], [3.82, 10.9, 20.78], [8.98, 7.27, 20.78], [9.04, 10.09, 20.9], [5.15, 10.15, 22.94], [7.69, 10.85, 23.02], [5.12, 7.34, 22.94], [7.6, 13.5, 23.13], [8.9, 9.9, 25.17], [1.41, 7.28, 25.45], [3.82, 10.8, 25.39], [3.86, 13.65, 25.43], [7.51, 14.06, 27.41], [4.98, 7.07, 27.01], [7.56, 11.17, 27.3], [5.25, 9.59, 27.54], [1.66, 3.16, 40.83], [3.05, 3.72, 39.61], [7.23, 5.47, 38.92], [2.16, 4.65, 38.23], [8.0, 4.65, 37.22], [8.4, 6.45, 36.26], [1.2, 3.69, 35.77], [3.01, 3.76, 34.74], [7.09, 5.65, 33.66], [2.07, 4.66, 33.25], [7.97, 4.62, 32.17], [8.53, 6.34, 31.04], [1.23, 3.64, 30.62], [3.05, 3.63, 29.69], [6.63, 6.24, 28.63], [7.13, 1.34, 40.83], [0.81, 1.9, 39.61], [4.99, 3.65, 38.92], [7.63, 2.84, 38.23], [5.76, 2.83, 37.22], [6.15, 4.63, 36.26], [6.67, 1.88, 35.77], [0.77, 1.94, 34.74], [4.86, 3.83, 33.7], [7.6, 2.87, 33.23], [5.84, 2.9, 32.2], [6.16, 4.65, 31.13], [6.58, 1.75, 30.65], [0.74, 1.77, 29.77], [4.82, 3.98, 28.98], [2.92, 10.42, 40.83], [4.32, 10.98, 39.61], [8.5, 12.74, 38.92], [3.42, 11.92, 38.23], [9.27, 11.92, 37.22], [9.66, 13.72, 36.26], [2.46, 10.96, 35.77], [4.27, 11.02, 34.74], [8.43, 12.87, 33.98], [3.25, 12.06, 33.38], [9.16, 11.94, 32.25], [9.7, 13.85, 31.7], [2.62, 10.78, 31.14], [4.17, 11.03, 29.82], [8.76, 12.38, 30.07], [7.41, 14.06, 40.83], [6.28, 0.08, 39.61], [2.74, 1.84, 38.92], [5.38, 1.02, 38.23], [3.51, 1.01, 37.22], [3.91, 2.81, 36.26], [4.42, 0.06, 35.77], [6.24, 0.12, 34.74], [2.61, 2.03, 33.8], [5.34, 1.18, 33.24], [3.41, 1.01, 32.27], [4.02, 2.71, 31.29], [4.38, 0.01, 30.88], [8.69, 14.36, 30.0], [2.56, 1.81, 29.25], [8.39, 8.61, 40.83], [2.07, 9.17, 39.61], [6.25, 10.92, 38.92], [8.89, 10.11, 38.23], [7.02, 10.1, 37.22], [7.42, 11.9, 36.26], [7.93, 9.14, 35.77], [2.03, 9.21, 34.74], [6.04, 11.06, 33.84], [8.74, 10.26, 33.35], [7.04, 10.29, 32.18], [7.13, 12.32, 32.02], [7.88, 8.95, 30.99], [8.76, 10.36, 29.78], [5.17, 12.3, 28.8], [5.17, 12.24, 40.83], [6.56, 12.8, 39.61], [0.5, 0.02, 38.92], [5.66, 13.74, 38.23], [3.79, 13.73, 37.22], [1.66, 1.0, 36.26], [4.7, 12.78, 35.77], [6.52, 12.84, 34.74], [0.39, 0.15, 33.94], [5.6, 13.96, 33.47], [3.89, 13.78, 32.37], [1.53, 1.03, 31.45], [4.7, 12.59, 31.1], [6.65, 12.55, 30.07], [0.29, 0.0, 29.21], [6.15, 6.79, 40.83], [7.54, 7.35, 39.61], [4.01, 9.1, 38.92], [6.65, 8.29, 38.23], [4.78, 8.28, 37.22], [5.17, 10.08, 36.26], [5.69, 7.33, 35.77], [7.5, 7.39, 34.74], [3.85, 9.27, 33.74], [6.54, 8.44, 33.26], [4.8, 8.28, 32.27], [5.16, 9.9, 31.26], [5.83, 7.32, 30.75], [7.65, 7.45, 29.72], [2.68, 10.83, 28.67], [3.9, 4.97, 40.83], [5.3, 5.53, 39.61], [1.76, 7.29, 38.92], [4.4, 6.47, 38.23], [2.53, 6.46, 37.22], [2.93, 8.26, 36.26], [3.44, 5.51, 35.77], [5.26, 5.57, 34.74], [1.59, 7.45, 33.7], [4.28, 6.55, 33.22], [2.42, 6.37, 32.25], [3.16, 7.94, 31.37], [3.45, 5.33, 30.79], [5.16, 5.65, 29.78], [8.44, 8.74, 28.62]], "relaxed_positions_A": [[3.66, 2.76, 7.21], [8.55, 7.48, 7.97], [6.1, 3.93, 7.97], [6.26, 6.55, 7.17], [2.65, 6.46, 9.56], [2.61, 14.47, 9.52], [2.55, 3.64, 9.65], [7.66, 2.57, 9.82], [6.33, 6.27, 11.75], [6.42, 3.63, 11.89], [3.86, 0.0, 11.89], [3.92, 2.82, 12.0], [7.78, 2.82, 13.99], [2.56, 3.63, 14.11], [0.0, 0.0, 14.11], [2.48, 6.26, 14.23], [3.78, 2.63, 16.21], [8.98, 7.27, 16.33], [6.42, 3.63, 16.33], [6.48, 6.46, 16.45], [2.62, 6.46, 18.44], [0.0, 0.0, 18.55], [2.56, 3.63, 18.55], [7.64, 2.63, 18.67], [6.34, 6.26, 20.66], [6.42, 3.63, 20.78], [3.86, 0.0, 20.78], [3.92, 2.82, 20.9], [7.79, 2.75, 22.82], [2.49, 3.77, 22.85], [2.56, 14.46, 23.04], [2.51, 6.36, 23.18], [3.66, 2.71, 24.89], [3.81, 0.12, 25.18], [6.28, 3.65, 24.99], [6.66, 6.41, 25.18], [2.59, 6.56, 27.83], [7.49, 0.22, 27.04], [2.43, 3.85, 27.08], [7.54, 2.87, 27.34], [8.79, 10.03, 7.21], [3.43, 0.21, 7.97], [3.5, 11.2, 7.97], [3.66, 13.82, 7.17], [7.77, 13.73, 9.56], [5.21, 7.2, 9.52], [7.67, 10.91, 9.65], [5.06, 9.84, 9.82], [3.74, 13.54, 11.75], [3.82, 10.9, 11.89], [1.26, 7.27, 11.89], [9.04, 10.09, 12.0], [5.18, 10.09, 13.99], [7.68, 10.9, 14.11], [5.12, 7.27, 14.11], [7.61, 13.53, 14.23], [8.9, 9.9, 16.21], [6.39, 14.54, 16.33], [3.82, 10.9, 16.33], [3.88, 13.72, 16.45], [7.74, 13.72, 18.44], [5.12, 7.27, 18.55], [7.68, 10.9, 18.55], [5.05, 9.9, 18.67], [3.75, 13.53, 20.66], [3.82, 10.9, 20.78], [8.98, 7.27, 20.78], [9.04, 10.09, 20.9], [5.17, 10.15, 22.94], [7.69, 10.91, 22.99], [5.17, 7.34, 22.96], [7.6, 13.54, 23.15], [8.9, 9.95, 25.12], [1.49, 7.35, 25.45], [3.85, 10.79, 25.38], [3.94, 13.64, 25.39], [7.51, 14.04, 27.44], [4.98, 7.13, 26.94], [7.67, 11.18, 27.33], [5.31, 9.63, 27.53], [1.6, 3.14, 40.94], [2.99, 3.7, 39.72], [7.17, 5.45, 39.03], [2.09, 4.64, 38.34], [7.94, 4.63, 37.33], [8.34, 6.43, 36.37], [1.13, 3.68, 35.88], [2.95, 3.74, 34.85], [7.0, 5.67, 33.76], [2.01, 4.66, 33.34], [7.86, 4.58, 32.28], [8.48, 6.31, 31.15], [1.14, 3.61, 30.67], [3.01, 3.56, 29.85], [6.64, 6.16, 28.76], [7.07, 1.32, 40.94], [0.75, 1.88, 39.72], [4.92, 3.63, 39.03], [7.57, 2.82, 38.34], [5.7, 2.81, 37.33], [6.09, 4.61, 36.37], [6.6, 1.86, 35.88], [0.7, 1.92, 34.85], [4.77, 3.83, 33.78], [7.56, 2.85, 33.34], [5.8, 2.89, 32.32], [6.09, 4.63, 31.21], [6.51, 1.74, 30.74], [0.65, 1.72, 29.89], [4.71, 3.98, 29.06], [2.86, 10.41, 40.94], [4.25, 10.97, 39.72], [8.43, 12.72, 39.03], [3.36, 11.9, 38.34], [9.2, 11.9, 37.33], [9.6, 13.7, 36.37], [2.4, 10.94, 35.88], [4.21, 11.0, 34.85], [8.36, 12.87, 34.05], [3.2, 12.02, 33.47], [9.15, 11.92, 32.34], [9.68, 13.8, 31.75], [2.58, 10.76, 31.21], [4.16, 10.97, 29.91], [8.69, 12.36, 30.09], [7.35, 14.04, 40.94], [6.22, 0.06, 39.72], [2.68, 1.82, 39.03], [5.32, 1.0, 38.34], [3.45, 1.0, 37.33], [3.84, 2.8, 36.37], [4.36, 0.04, 35.88], [6.18, 0.1, 34.85], [2.55, 2.02, 33.88], [5.3, 1.13, 33.34], [3.38, 0.99, 32.4], [3.97, 2.66, 31.35], [4.3, -0.02, 30.95], [8.62, 14.33, 30.12], [2.42, 1.81, 29.26], [8.33, 8.59, 40.94], [2.01, 9.15, 39.72], [6.19, 10.9, 39.03], [8.83, 10.09, 38.34], [6.96, 10.08, 37.33], [7.35, 11.88, 36.37], [7.87, 9.13, 35.88], [1.97, 9.19, 34.85], [5.97, 11.07, 33.89], [8.64, 10.28, 33.45], [6.96, 10.27, 32.24], [7.13, 12.26, 32.09], [7.9, 8.93, 31.12], [8.73, 10.34, 29.86], [5.12, 12.28, 28.87], [5.11, 12.22, 40.94], [6.5, 12.78, 39.72], [0.43, -0.0, 39.03], [5.6, 13.72, 38.34], [3.73, 13.71, 37.33], [1.6, 0.98, 36.37], [4.64, 12.76, 35.88], [6.46, 12.82, 34.85], [0.32, 0.13, 34.02], [5.58, 13.96, 33.59], [3.87, 13.77, 32.48], [1.51, 1.01, 31.53], [4.62, 12.56, 31.19], [6.58, 12.55, 30.15], [0.16, 0.03, 29.19], [6.09, 6.77, 40.94], [7.48, 7.33, 39.72], [3.94, 9.08, 39.03], [6.58, 8.27, 38.34], [4.71, 8.26, 37.33], [5.11, 10.06, 36.37], [5.62, 7.31, 35.88], [7.44, 7.37, 34.85], [3.79, 9.25, 33.84], [6.48, 8.45, 33.35], [4.73, 8.24, 32.42], [5.09, 9.84, 31.36], [5.77, 7.31, 30.83], [7.59, 7.43, 29.85], [2.7, 10.69, 28.77], [3.84, 4.95, 40.94], [5.24, 5.52, 39.72], [1.7, 7.27, 39.03], [4.34, 6.45, 38.34], [2.47, 6.45, 37.33], [2.86, 8.25, 36.37], [3.38, 5.49, 35.88], [5.19, 5.55, 34.85], [1.52, 7.45, 33.77], [4.21, 6.51, 33.31], [2.37, 6.36, 32.34], [3.09, 7.93, 31.46], [3.39, 5.32, 30.88], [5.13, 5.63, 29.85], [8.28, 8.73, 28.72]], "largest_force_eV_per_A": 0.065}, "notes_on_the_results": {"warnings": ["r²SCAN all but closes ZnSnSb₂'s gap, so its edges are less sure.", "The Fermi level has reached r²SCAN's own conduction band, whose carriers hold it back, so the barriers are less sure. The edges are read just behind the relaxed atoms.", "The joined cell has rearranged, moving an atom of O in TaO₂ by 1.8 Å, and another search could end elsewhere."]}, "run_times": ["structure search with the learned potential PET-MAD and D3 (200 atoms): 485 s on 16 vCPUs (AMD EPYC).", "r²SCAN+rVV10 potentials and edges of a bulk crystal in our DFT code (8 atoms): 10 s on 16 vCPUs (AMD EPYC).", "HSE06 band edges of a bulk crystal in our DFT code (8 atoms): 34 s on 16 vCPUs (Intel Xeon).", "r²SCAN+rVV10 relaxation of a slab in our DFT code, 3 runs (80 to 200 atoms): 82 to 1,724 s each on 16 vCPUs (AMD EPYC).", "r²SCAN+rVV10 single point of a slab in our DFT code, 3 runs (80 to 200 atoms): 98 to 420 s each on 16 vCPUs (AMD EPYC, Intel Xeon)."]}